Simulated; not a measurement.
{"series": "Adsorption of the methylaluminium chlorides on bare rutile TiO₂(110), beyond DFT", "what_changes": "the number of Cl", "about": "These values are gathered from the members' own records, and the series may have further members that aren't given here. A pair of members is compared in the methods that have both. The methods disagree on it if two put it in opposite orders, each by more than any stated margin, and it's otherwise too close to tell if one is within that margin. Signs are counted likewise. A percentage is null where the mean size is within the margin. Agreement between methods doesn't show that they're right.", "quantities": [{"quantity": "adsorption energy, in eV", "methods_and_checks": ["Plane-wave PAW DFT, with one adsorbate in a periodic slab's cell. A learned potential proposed the poses, r²SCAN+rVV10 relaxed the best, and the other functionals took its lowest structure, which they relaxed again on metals and left as it was elsewhere, so another form may be lower in them. Each value is for the lowest structure found in which the adsorbate stays whole, counted from the clean slab and the free adsorbate, and is negative for binding. A member that reacted in every start, or in effect in its lowest structure, is missing. Reactions weren't searched for and no barrier was calculated, so a member with no remark on a lower product may be only metastable too. Members can also differ in their cell, as each one's coverage shows, and unlike surfaces in their slab's thickness and in how fully they're ended. The methods beyond DFT are single points on r²SCAN+rVV10's structures. The RPA takes the whole slab and PBEsol's orbitals, and rSE adds renormalised single excitations. A CCSD(T)-corrected value is RPA+rSE's on the slab, or failing that r²SCAN+rVV10's, plus CCSD(T)'s difference from it on a capped cluster."], "members": [{"member": "AlMe3", "note": "0.9 per nm²; C bonded to the surface's Ti at 2.17 Å, with 1 Al–C bond much stretched; counted from the monomer, though its vapour can be largely dimers; the search also met a lower product of a reaction, at -3.46 eV in r²SCAN+rVV10; in r²SCAN+rVV10 its class is unchecked against measurements; its own record has a doubt; in RPA+rSE its class is unchecked against measurements", "RPA+rSE": -1.57, "RPA": -1.33, "r²SCAN+rVV10": -1.56, "rev-vdW-DF2": -1.26, "RPBE-D3": -1.27, "HSE06-D3": -1.73, "ωB97M-V": -1.67}, {"member": "AlMe2Cl", "note": "0.9 per nm²; Cl bonded to the surface's Ti at 2.46 Å; counted from the monomer, though its vapour can be largely dimers; in r²SCAN+rVV10 its class is unchecked against measurements; in RPA+rSE its class is unchecked against measurements", "RPA+rSE": -2.31, "RPA": -1.84, "r²SCAN+rVV10": -2.1, "rev-vdW-DF2": -1.81, "RPBE-D3": -1.73, "HSE06-D3": -2.27, "ωB97M-V": -2.12}, {"member": "AlCl3", "note": "0.9 per nm²; Cl bonded to the surface's Ti at 2.42 Å; counted from the monomer, though its vapour can be largely dimers; in r²SCAN+rVV10 its class is unchecked against measurements; in RPA+rSE its class is unchecked against measurements", "RPA+rSE": -3.08, "RPA": -2.21, "r²SCAN+rVV10": -2.61, "rev-vdW-DF2": -2.24, "RPBE-D3": -2.0, "HSE06-D3": -2.83, "ωB97M-V": -2.62}], "agreement": {"margin": 0.05, "all methods": {"on_each_member's_sign": {"agree": 3, "disagree": 0}, "on_each_pair's_order": {"agree": 3, "disagree": 0}}, "RPA against RPA+rSE": {"on_each_member's_sign": {"agree": 3, "disagree": 0}, "on_each_pair's_order": {"agree": 3, "disagree": 0}, "mean_difference": 0.527, "mean_absolute_difference_as_percent_of_the_mean_size": 22.7, "mean_absolute_difference_in_changes_between_members_as_percent_of_their_mean_size": 41.7}, "r²SCAN+rVV10 against RPA+rSE": {"on_each_member's_sign": {"agree": 3, "disagree": 0}, "on_each_pair's_order": {"agree": 3, "disagree": 0}, "mean_difference": 0.23, "mean_absolute_difference_as_percent_of_the_mean_size": 9.9, "mean_absolute_difference_in_changes_between_members_as_percent_of_their_mean_size": 30.5}, "rev-vdW-DF2 against RPA+rSE": {"on_each_member's_sign": {"agree": 3, "disagree": 0}, "on_each_pair's_order": {"agree": 3, "disagree": 0}, "mean_difference": 0.55, "mean_absolute_difference_as_percent_of_the_mean_size": 23.7, "mean_absolute_difference_in_changes_between_members_as_percent_of_their_mean_size": 35.1}, "RPBE-D3 against RPA+rSE": {"on_each_member's_sign": {"agree": 3, "disagree": 0}, "on_each_pair's_order": {"agree": 3, "disagree": 0}, "mean_difference": 0.653, "mean_absolute_difference_as_percent_of_the_mean_size": 28.2, "mean_absolute_difference_in_changes_between_members_as_percent_of_their_mean_size": 51.7}, "HSE06-D3 against RPA+rSE": {"on_each_member's_sign": {"agree": 3, "disagree": 0}, "on_each_pair's_order": {"agree": 3, "disagree": 0}, "mean_difference": 0.0433, "mean_absolute_difference_as_percent_of_the_mean_size": 6.5, "mean_absolute_difference_in_changes_between_members_as_percent_of_their_mean_size": 27.2}, "ωB97M-V against RPA+rSE": {"on_each_member's_sign": {"agree": 3, "disagree": 0}, "on_each_pair's_order": {"agree": 3, "disagree": 0}, "mean_difference": 0.183, "mean_absolute_difference_as_percent_of_the_mean_size": 10.8, "mean_absolute_difference_in_changes_between_members_as_percent_of_their_mean_size": 37.1}}}]}